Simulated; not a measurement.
{"formula": "Ag6SbO6", "space_group": "P-31c", "property": "plasma frequency and Fermi velocity", "method": {"name": "r²SCAN", "program": "The DFT code and BoltzTraP2 26.3.1", "known_error": "In our tests on 28 metals, its plasma frequencies missed the measured ones by 13% in the median and were mostly too high, most of all in the magnets Fe and FeSn, at 1.7 and 2.6 times the measured."}, "notes": ["BoltzTraP2 interpolated the bands from 213 irreducible k-points. The sums over the Fermi surface are at 300 K, without spin–orbit coupling. The plasma frequency is Drude's, unscreened. All electrons are taken to have one mean free path λ, which isn't calculated. Correlations that make electrons heavier are left out.", "These are the figures of the magnetic order that is given, and can change much with that order.", "The remaining notes are on the crystal's structure and ground state.", "Without a U, r²SCAN can turn an insulating oxide or halide with moments into a metal.", "r²SCAN can give a metal moments that are too large, or that the real one lacks, and can choose the wrong order."], "caution": "The crystal's structure or ground state is in some doubt; see the notes after the results.", "structure": {"cell": {"a": 5.872, "c": 12.334}, "sites": [["Ag", "2c", "1/3", "2/3", 0.25], ["Ag", "4e", 0, 0, 0.1188], ["Ag", "6g", 0.5, 0, 0], ["Sb", "2d", "2/3", "1/3", 0.25], ["O", "12i", 0.0412, 0.3958, 0.6583]], "relaxed_in": "r²SCAN", "starting_structure": "a guess, made by putting other elements into another crystal's structure, and relaxing or resizing it with learned potentials"}, "values": {"plasma_frequency_eV": 1.07, "rms_fermi_velocity_1e5_m_per_s": 1.43, "resistivity_times_mean_free_path_1e-16_ohm_m2": 66.9, "lowest_plasma_frequency_eV": 0.96, "highest_plasma_frequency_eV": 1.12, "resistivity_times_mean_free_path_along_best_axis_1e-16_ohm_m2": 62.2, "resistivity_times_mean_free_path_along_worst_axis_1e-16_ohm_m2": 78.7, "spin_polarisation_of_current_percent": -95}, "ground_state": {"method": "r²SCAN", "program": "dft", "energy_above_hull_meV_per_atom": 0, "magnetic_order": "ferromagnetic", "kind_of_order_is_decided_in_this_method": false}, "notes_on_the_results": {"notes": ["The plasma frequency is 1.12 eV in the ab plane and 0.96 along c, with a root mean square of 1.07.", "The resistivity times λ is 62.2 × 10⁻¹⁶ Ω m² in the ab plane and 78.7 along c, with a harmonic mean of 66.9.", "The mean plasma frequency is 0.16 eV for the majority spin and 1.06 eV for the minority spin, which add in squares. In these sums the two spins have 0.01 and 0.29 states per eV and atom, with root-mean-square velocities of 1.00 and 1.44 × 10⁵ m/s. With one relaxation time, the current's spin polarisation is 95%, in favour of the minority spin.", "The remaining notes are on the crystal's structure and ground state.", "The magnetic order is undecided, since the lowest states are too close to rank with confidence.", "The Ag ions lie on a symmetry axis and, by a rough count from the net moment, may have their d level partly filled. Uniform strains that split it led to no clearly lower state, but no run started from a Jahn–Teller distortion that alternates from ion to ion. So r²SCAN could have missed a gap that needs such a distortion, or an order of the orbitals or charges."]}, "run_times": {"this_property": ["r²SCAN single point with band energies, 7 runs (26 atoms, 324 k-points, spin-polarised): from 23 s (bands at 35 k-points) to 2.5 min (bands at 213 k-points) on 16 vCPUs, summing to 7.0 min.", "BoltzTraP2, band interpolation and Boltzmann transport, 3 runs (26 atoms, 14 bands): from 3 s (84 irreducible k-points) to 4 s (35 irreducible k-points) on 4 vCPUs, summing to 10 s.", "Together these used 1.9 vCPU-hours."]}}